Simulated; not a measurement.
{"formula": "Ba3YPd2O9", "space_group": "P6_3/mmc", "property": "phonon spectrum", "method": {"name": "harmonic phonons by finite displacements in r²SCAN", "program": "Our DFT code for the forces and phonopy 4.13 for the interpolation, with our own scripts for the force constants and sums", "known_error": "In our tests of r²SCAN, 11 of 136 crystals with a measured structure had an imaginary mode, and in 7 crystals whose lowest mode was at 20i to 73i cm⁻¹, VASP's lay within 9 cm⁻¹ of it."}, "notes": ["The electrons are smeared by 0.15 eV, which weakens any anomaly that comes from the Fermi surface.", "The zone's boundary is listed only where a wave doubles the cell.", "r²SCAN can invent an imaginary mode in a magnetic metal: in our test it gave a stable ferromagnet (hcp Co) a large one, in two programs.", "The k-points can move a metal's low modes far: in our tests a denser mesh raised one by half in one metal, and made a large imaginary one real in another.", "The spectrum is that of this magnetic state, and weak moments that the real metal lacks could hide an instability.", "A negative frequency is an imaginary one.", "Wavevectors q are in the reciprocal axes of the conventional cell.", "The remaining notes are on the crystal's structure and ground state.", "Without a U, r²SCAN can turn an insulating oxide or halide with moments into a metal.", "r²SCAN can give a metal moments that are too large, or that the real one lacks, and can choose the wrong order."], "caution": "Some of these results are doubtful; see the notes after them.", "structure": {"cell": {"a": 5.876, "c": 14.743}, "sites": [["Ba", "2b", 0, 0, 0.25], ["Ba", "4f", "1/3", "2/3", 0.0914], ["Y", "2a", 0, 0, 0], ["Pd", "4f", "1/3", "2/3", 0.6598], ["O", "6h", 0.5166, 0.0332, 0.25], ["O", "12k", 0.1747, 0.3494, 0.5859]], "relaxed_in": "r²SCAN", "starting_structure": "a guess, made by putting other elements into another crystal's structure, and relaxing or resizing it with learned potentials"}, "values": {"has_imaginary_modes": null, "highest_frequency_cm-1": 762, "optical_frequencies_at_gamma_cm-1": [42, 42, 48, 48, 60, 60, 62, 64, 64, 66, 70, 90, 90, 92, 94, 96, 96, 100, 100, 101, 101, 107, 107, 114, 114, 123, 142, 154, 157, 157, 172, 180, 180, 191, 213, 213, 221, 222, 222, 251, 251, 262, 267, 267, 268, 271, 271, 272, 272, 308, 308, 309, 313, 313, 325, 325, 336, 359, 359, 359, 359, 359, 383, 418, 418, 421, 421, 470, 476, 504, 504, 506, 506, 566, 567, 628, 628, 629, 629, 631, 632, 638, 638, 638, 638, 759, 762], "frequencies_at_zone_boundary_cm-1": {"A": [16, 16, 16, 16, 48, 48, 61, 61, 61, 61, 67, 67, 84, 84, 91, 91, 91, 91, 91, 91, 100, 100, 100, 100, 101, 101, 112, 112, 112, 112, 170, 170, 170, 170, 177, 177, 206, 206, 217, 217, 217, 217, 254, 254, 254, 254, 264, 264, 270, 270, 292, 292, 292, 292, 321, 321, 321, 321, 322, 322, 359, 359, 359, 359, 373, 373, 420, 420, 420, 420, 473, 473, 505, 505, 505, 505, 566, 566, 628, 628, 628, 628, 631, 631, 638, 638, 638, 638, 760, 760], "M": [52, 54, 54, 55, 66, 74, 75, 80, 80, 82, 83, 84, 85, 88, 93, 94, 95, 97, 97, 97, 98, 102, 110, 113, 126, 139, 143, 145, 162, 174, 178, 182, 188, 188, 190, 198, 208, 214, 219, 219, 222, 223, 237, 242, 252, 254, 266, 266, 267, 286, 288, 296, 302, 305, 307, 309, 315, 325, 339, 353, 354, 359, 366, 369, 383, 383, 419, 422, 426, 431, 467, 468, 505, 505, 525, 526, 546, 550, 624, 626, 626, 626, 633, 634, 635, 638, 639, 641, 751, 757], "L": [53, 53, 55, 55, 71, 71, 78, 78, 81, 81, 83, 83, 87, 87, 91, 91, 93, 93, 96, 96, 101, 101, 112, 112, 142, 142, 153, 153, 154, 154, 168, 168, 191, 191, 197, 197, 212, 212, 222, 222, 227, 227, 235, 235, 247, 247, 275, 275, 277, 277, 291, 291, 292, 292, 310, 310, 328, 328, 345, 345, 354, 354, 369, 369, 383, 383, 420, 420, 429, 429, 468, 468, 505, 505, 525, 525, 548, 548, 625, 625, 626, 626, 634, 634, 635, 635, 640, 640, 754, 754]}, "dispersion_cm-1": {"(ζ, 0, 0)": {"ζ = 0": [0, 0, 0, 42, 42, 48, 48, 60, 60, 62, 64, 64, 66, 70, 90, 90, 92, 94, 96, 96, 100, 100, 101, 101, 107, 107, 114, 114, 123, 142, 154, 157, 157, 172, 180, 180, 191, 213, 213, 221, 222, 222, 251, 251, 262, 267, 267, 268, 271, 271, 272, 272, 308, 308, 309, 313, 313, 325, 325, 336, 359, 359, 359, 359, 359, 383, 418, 418, 421, 421, 470, 476, 504, 504, 506, 506, 566, 567, 628, 628, 629, 629, 631, 632, 638, 638, 638, 638, 759, 762], "ζ = 1/24*": [-5, 8, 15, 43, 44, 49, 50, 59, 60, 63, 65, 66, 67, 70, 90, 90, 92, 94, 96, 97, 100, 100, 101, 101, 107, 108, 114, 115, 124, 142, 155, 156, 157, 174, 180, 180, 191, 213, 213, 220, 222, 222, 251, 251, 261, 265, 266, 269, 272, 272, 273, 274, 307, 308, 308, 313, 313, 325, 326, 336, 358, 358, 359, 359, 361, 383, 418, 418, 421, 421, 470, 476, 504, 505, 506, 506, 566, 567, 628, 628, 629, 629, 631, 632, 638, 638, 638, 638, 759, 762], "ζ = 1/4*": [37, 44, 54, 54, 60, 62, 65, 69, 72, 72, 79, 80, 82, 87, 93, 94, 94, 95, 96, 97, 100, 103, 106, 108, 119, 120, 123, 132, 137, 141, 157, 166, 175, 184, 194, 200, 205, 206, 212, 215, 217, 221, 245, 247, 257, 258, 261, 273, 275, 278, 280, 292, 301, 302, 306, 314, 321, 322, 332, 348, 356, 357, 357, 367, 374, 382, 420, 420, 422, 425, 468, 474, 504, 506, 511, 514, 559, 561, 626, 627, 627, 627, 631, 632, 637, 638, 638, 639, 755, 760], "ζ = 1/2": [52, 54, 54, 55, 66, 74, 75, 80, 80, 82, 83, 84, 85, 88, 93, 94, 95, 97, 97, 97, 98, 102, 110, 113, 126, 139, 143, 145, 162, 174, 178, 182, 188, 188, 190, 198, 208, 214, 219, 219, 222, 223, 237, 242, 252, 254, 266, 266, 267, 286, 288, 296, 302, 305, 307, 309, 315, 325, 339, 353, 354, 359, 366, 369, 383, 383, 419, 422, 426, 431, 467, 468, 505, 505, 525, 526, 546, 550, 624, 626, 626, 626, 633, 634, 635, 638, 639, 641, 751, 757]}, "(ζ, ζ, 0)": {"ζ = 0": [0, 0, 0, 42, 42, 48, 48, 60, 60, 62, 64, 64, 66, 70, 90, 90, 92, 94, 96, 96, 100, 100, 101, 101, 107, 107, 114, 114, 123, 142, 154, 157, 157, 172, 180, 180, 191, 213, 213, 221, 222, 222, 251, 251, 262, 267, 267, 268, 271, 271, 272, 272, 308, 308, 309, 313, 313, 325, 325, 336, 359, 359, 359, 359, 359, 383, 418, 418, 421, 421, 470, 476, 504, 504, 506, 506, 566, 567, 628, 628, 629, 629, 631, 632, 638, 638, 638, 638, 759, 762], "ζ = 1/24*": [-6, 14, 25, 44, 48, 51, 53, 58, 61, 65, 65, 67, 69, 70, 90, 91, 92, 94, 96, 97, 100, 100, 101, 102, 107, 109, 114, 116, 126, 141, 155, 156, 158, 176, 180, 182, 192, 213, 213, 220, 221, 222, 250, 251, 260, 264, 266, 270, 272, 272, 273, 276, 306, 308, 308, 312, 314, 325, 329, 336, 357, 358, 359, 360, 363, 383, 418, 418, 421, 421, 470, 476, 504, 505, 506, 507, 565, 566, 628, 628, 629, 629, 631, 632, 638, 638, 638, 638, 758, 762], "ζ = 1/3*": [54, 54, 54, 54, 71, 71, 74, 81, 82, 83, 83, 85, 89, 89, 91, 97, 97, 97, 97, 101, 114, 116, 134, 134, 136, 136, 146, 146, 153, 154, 169, 187, 189, 189, 190, 190, 203, 203, 221, 225, 231, 231, 237, 237, 251, 257, 257, 272, 284, 292, 292, 302, 302, 304, 307, 307, 309, 312, 352, 352, 356, 356, 372, 372, 377, 379, 419, 420, 431, 431, 466, 466, 507, 510, 526, 526, 545, 545, 625, 625, 627, 627, 634, 637, 637, 638, 638, 638, 749, 756], "ζ = 1/2": [52, 54, 54, 55, 66, 74, 75, 80, 80, 82, 83, 84, 85, 88, 93, 94, 95, 97, 97, 97, 98, 102, 110, 113, 126, 139, 143, 145, 162, 174, 178, 182, 188, 188, 190, 198, 208, 214, 219, 219, 222, 223, 237, 242, 252, 254, 266, 266, 267, 286, 288, 296, 302, 305, 307, 309, 315, 325, 339, 353, 354, 359, 366, 369, 383, 383, 419, 422, 426, 431, 467, 468, 505, 505, 525, 526, 546, 550, 624, 626, 626, 626, 633, 634, 635, 638, 639, 641, 751, 757]}, "(0, 0, ζ)": {"ζ = 0": [0, 0, 0, 42, 42, 48, 48, 60, 60, 62, 64, 64, 66, 70, 90, 90, 92, 94, 96, 96, 100, 100, 101, 101, 107, 107, 114, 114, 123, 142, 154, 157, 157, 172, 180, 180, 191, 213, 213, 221, 222, 222, 251, 251, 262, 267, 267, 268, 271, 271, 272, 272, 308, 308, 309, 313, 313, 325, 325, 336, 359, 359, 359, 359, 359, 383, 418, 418, 421, 421, 470, 476, 504, 504, 506, 506, 566, 567, 628, 628, 629, 629, 631, 632, 638, 638, 638, 638, 759, 762], "ζ = 1/4": [-9, -9, 30, 34, 34, 54, 54, 55, 64, 65, 65, 67, 69, 73, 90, 90, 92, 94, 94, 94, 100, 100, 101, 101, 109, 109, 111, 114, 114, 124, 161, 161, 163, 177, 177, 187, 188, 214, 214, 217, 221, 221, 252, 252, 260, 260, 262, 268, 268, 272, 281, 281, 302, 302, 313, 317, 317, 324, 324, 331, 359, 359, 359, 359, 365, 380, 418, 418, 421, 421, 471, 475, 505, 505, 506, 506, 566, 567, 628, 628, 629, 629, 631, 631, 638, 638, 638, 638, 759, 762], "ζ = 1/2": [16, 16, 16, 16, 48, 48, 61, 61, 61, 61, 67, 67, 84, 84, 91, 91, 91, 91, 91, 91, 100, 100, 100, 100, 101, 101, 112, 112, 112, 112, 170, 170, 170, 170, 177, 177, 206, 206, 217, 217, 217, 217, 254, 254, 254, 254, 264, 264, 270, 270, 292, 292, 292, 292, 321, 321, 321, 321, 322, 322, 359, 359, 359, 359, 373, 373, 420, 420, 420, 420, 473, 473, 505, 505, 505, 505, 566, 566, 628, 628, 628, 628, 631, 631, 638, 638, 638, 638, 760, 760]}}, "density_of_states": {"bin_width_cm-1": 40, "percent_of_modes": [1, 10, 17, 6, 6, 8, 7, 9, 6, 4, 4, 2, 3, 3, 0, 11, 0, 0, 2, 0], "percent_imaginary": "<0.1"}, "mean_frequency_cm-1": null, "zero_point_energy_meV_per_atom": null, "vibrational_entropy_J_per_K_mol_atoms": null, "isochoric_heat_capacity_J_per_K_mol_atoms": null}, "ground_state": {"method": "r²SCAN", "program": "our DFT code", "energy_above_hull_meV_per_atom": 1, "magnetic_order": "ferromagnetic", "kind_of_order_is_decided_in_this_method": false}, "notes_on_the_results": {"notes": ["The force constants are from frozen waves at 4 distinct wavevectors, on a superlattice that is at least 11 Å across. The softest waves were calculated again with more k-points. One more wave was calculated, where the interpolation was imaginary.", "It isn't settled whether any mode is imaginary. The lowest calculated mode is 9i cm⁻¹ at q = (0, 0, 1/4). That mode's stiffness is within the calculation's noise of zero. It has 41% of its kinetic energy on Ba, 25% on O, 24% on Pd and 10% on Y, and moves the atoms mostly perpendicular to c. O moves furthest.", "The sums over the modes don't count as values, since they need every mode to be real, which is in doubt. With every imaginary mode taken as a real one of the same size, the sums over the zone give a mean frequency of 291 cm⁻¹, a zero-point energy of 54.2 meV per atom, and at 298 K an entropy of 25.6 and a heat capacity of 20.5 J/(K·mol of atoms). The lowest gap in the spectrum runs from 383 to 418 cm⁻¹.", "It's calculated as a metal, without LO–TO splitting, so if the real crystal has a gap, the top of each band of modes may be too low.", "The forces are those of its calculated ferromagnetic order at 0 K.", "The dispersion's lines are in the reciprocal axes of the conventional cell, and run from Γ up to the wave that doubles the primitive cell. A point with * is interpolated, which is least sure for the lowest branches, and can make a real mode imaginary. Here the interpolation may well make the lowest modes too soft.", "The remaining notes are on the crystal's structure and ground state.", "The magnetic order is undecided, since a rougher run with opposed spins, which are slight within the atomic spheres, ended near or below parallel spins and wasn't followed up.", "The Pd ions lie on a symmetry axis and, by a rough count from the net moment, may have their d level partly filled. Uniform strains that split it led to no clearly lower state, but no run started from a Jahn–Teller distortion that alternates from ion to ion. So r²SCAN could have missed a gap that needs such a distortion, or an order of the orbitals or charges.", "The ground state's Fermi level lies about 0.2 eV below a gap of about 2.0 eV, with 2 holes between them for every 30 atoms."]}, "run_times": {"this_property": ["Our DFT code, r²SCAN single point, 52 runs (spin-polarised): from 32 s (30 atoms, 196 k-points) to 6.1 min (60 atoms, 96 k-points) on 16 vCPUs (AMD EPYC), summing to 3.6 h.", "Our DFT code, r²SCAN single point, 12 runs (spin-polarised): from 4.8 min (60 atoms, 200 k-points) to 8.0 min (120 atoms, 49 k-points) on 32 vCPUs (AMD EPYC), summing to 79 min.", "phonopy, phonon spectrum and thermal properties from given force constants (30 atoms): 3 s on 4 vCPUs (AMD EPYC).", "phonopy, phonon density of states from given force constants (30 atoms): 3 s on 4 vCPUs (AMD EPYC).", "phonopy, phonon dispersion from given force constants (30 atoms): 3 s on 4 vCPUs (AMD EPYC).", "Together these used 100 vCPU-hours."]}}